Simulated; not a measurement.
{"property": "how strain changes a point defect's energies", "host": "monoclinic HfO2", "formula": "HfO2", "defect": "S on a site of O paired with Y on a site of Hf", "symbol": "S_O–Y_Hf", "method": "Plane-wave PAW DFT, in a supercell of 144 sites with one k-point away from Γ, Gaussian smearing of 0.01 eV and no symmetry, at 0 K and without vibrations, dispersion or spin–orbit coupling. Each charge starts from its own lowest site, structure and spin, which a search of many sites, rebonded shapes and random moves had found in r²SCAN and HSE06, without strain and with an older build. HSE06 relaxed the atoms to 0.005 eV/Å without strain, and to 0.01 at each strain of the series. DD-r²SCAN and r²SCAN each moved the atoms again, without strain. Each method has its own lattice and elastic constants, and its cutoff's middle is 510 eV in HSE06, 570 eV in DD-r²SCAN and 570 eV in r²SCAN. DD-r²SCAN is a dielectric-dependent global hybrid on r²SCAN, whose 22.0% of exact exchange is the inverse of r²SCAN's optical permittivity. Each relaxed cell was searched for lower electronic states. A strained one starts from the unstrained structure and magnetic order, so another form may come lower under strain. Dipoles come from the stress less the perfect supercell's, averaged over the defect's own symmetry. Charged formation energies have Kumagai and Oba's correction, with r²SCAN's static permittivity and its slope in the strain. Their dipoles take the band edge's own slope, in place of the program's estimated offset.", "known_error": "Against measurements, and as a share of their mean size, HSE06 missed the volumes of 12 dopants in Si, Ge, GaAs and diamond by 20% on average, the pressure shifts of 16 levels in Si, Ge, GaAs and InP by 19%, and the traceless dipoles of 6 defects in Si and diamond by 26%, with every clear sign right. Most of those levels' shifts are largely the band's own. No other host was checked, and so no oxide or nitride.", "definitions": "Strain and stress are positive in tension. The conventional cell's a lies along x and its b in the plane of x and y, and tensors are listed as xx, yy, zz, yz, xz and xy. The elastic dipole is minus the formation energy's slope in the strain, with the atoms' chemical potentials fixed. The relaxation volume is that energy's slope in the pressure, where 1 Å³ is 6.24 meV/GPa. It's the crystal's change of volume at a fixed number of sites. An atom's listed neighbours are only its nearest, and may leave out bonds that are over about a tenth longer. A charged defect's values depend on where its electrons go, and have the Fermi level tied to the valence band's top unless they name the conduction band. Where a strain splits either edge, dipoles and slopes take its mean, while the series takes the highest valence state and the lowest conduction one. Under biaxial strain the crystal is a film on the named plane with a free face, and under uniaxial stress a bar along the named direction with free sides, both by linear elasticity. The values hold only for the printed form and its copies under the host's symmetry. Any form on an unlike site or along an unlike bond wasn't strained, though it can lie close in energy and have slopes of the other sign.", "notes": ["By the search it can also take the charge +5 and +7, at which it wasn't strained."], "host_crystal": {"space_group": "P2_1/c", "a_b_c_Å": {"HSE06": [5.127, 5.174, 5.302], "DD-r²SCAN": [5.102, 5.164, 5.274], "r²SCAN": [5.113, 5.182, 5.295]}, "β_in_HSE06_degrees": 99.6, "volume_per_atom_Å3": {"HSE06": 11.56, "DD-r²SCAN": 11.42, "r²SCAN": 11.53}, "bulk_modulus_GPa": {"HSE06": 209, "DD-r²SCAN": 202, "r²SCAN": 195}, "elastic_constants_in_HSE06_GPa": {"C11": 358, "C12": 180, "C13": 107, "C15": 45, "C22": 421, "C23": 174, "C25": -9, "C33": 305, "C35": 2, "C44": 97, "C46": -11, "C55": 101, "C66": 141}, "band_gap_eV": {"HSE06": 5.72, "DD-r²SCAN": 6.59, "r²SCAN": 4.59}, "gap_under_pressure_meV_per_GPa": {"HSE06": 0.4, "DD-r²SCAN": 7.8, "r²SCAN": 5.4}, "dipole_to_add_per_unit_charge_for_the_conduction_band_in_HSE06_eV": [0.9, 1.7, -2.1, 0.0, -2.7, 0.0]}, "states": [{"charge": 3, "net_spin_μB": 0, "structure_in_HSE06": {"point_group_within_0.1_Å": "1", "in_words": "One Y has 6 O at 2.10 to 2.29 Å, and lies 0.22 Å from a site of Hf, which in the perfect crystal has 7 neighbours at a mean 2.15 Å. One S lies between the sites, with 2 O at 1.62 to 1.68 Å. A site of O, which in the perfect crystal has 3 neighbours at a mean 2.08 Å, is empty, with 1 Y at 2.30 Å and 2 Hf at 2.33 to 2.36 Å from its middle. The host's other largest moves are O by 0.37 Å, O by 0.35 Å, Hf by 0.32 Å and Hf by 0.31 Å.", "nearest_atoms_Å": ["Y -0.71 -1.13 -1.05", "S 0.62 1.41 0.09", "O 0.84 2.89 -0.53", "O 0.57 0.71 -1.45", "O -1.40 -2.52 -2.47", "O 1.21 -1.97 -0.54", "O -1.80 -2.55 0.26", "O -2.15 0.19 0.15", "O -1.74 0.14 -2.65", "Hf -1.34 1.34 1.75", "Hf 2.11 -1.50 1.23", "O -0.26 0.38 3.23", "Hf 2.57 1.58 -1.50"]}, "Bader_charges_and_volumes_in_HSE06": "Y +2.25 e and 12.2 Å³; S +1.06 e and 13.1 Å³; the perfect host's Hf +2.77 e and 9.8 Å³; the perfect host's O -1.39 e and 12.5 Å³", "elastic_dipole_eV": {"HSE06": [26.3, 21.9, 20.4, 2.1, 1.8, -5.9], "DD-r²SCAN": [27.1, 23.3, 19.3, 2.2, 1.7, -6.1], "r²SCAN": [27.0, 23.1, 19.1, 2.0, 1.6, -5.8]}, "relaxation_volume_Å3": {"HSE06": 17.4, "DD-r²SCAN": 17.7, "r²SCAN": 18.3}, "relaxation_volume_with_the_Fermi_level_at_the_conduction_band_Å3": {"HSE06": 17.6, "DD-r²SCAN": 21.5, "r²SCAN": 20.9}, "slopes_of_the_formation_energy": {"meV_per_%_of_biaxial_strain": {"(0 0 1)": {"HSE06": -289, "DD-r²SCAN": -315, "r²SCAN": -313}}, "meV_per_%_of_strain_under_uniaxial_stress": {"[1 0 0]": {"HSE06": -144, "DD-r²SCAN": -154, "r²SCAN": -154}}}}, {"charge": 1, "net_spin_μB": 0, "structure_in_HSE06": {"point_group_within_0.1_Å": "1", "in_words": "One Y has 6 O at 2.12 to 2.31 Å and 1 S at 2.70 Å, and lies 0.26 Å from a site of Hf, which in the perfect crystal has 7 neighbours at a mean 2.15 Å. One S lies between the sites, with 1 O at 1.69 Å. A site of O, which in the perfect crystal has 3 neighbours at a mean 2.08 Å, is empty, with 2 Hf at 2.26 to 2.31 Å and 1 Y at 2.31 Å from its middle. The host's other largest moves are O by 0.36 Å and O by 0.32 Å.", "nearest_atoms_Å": ["Y -0.76 0.89 -1.12", "S 0.68 -0.94 0.24", "O 0.63 -0.81 -1.44", "O -1.42 2.29 -2.57", "O 1.16 1.83 -0.67", "O -1.83 2.31 0.19", "Hf 2.00 1.20 1.10", "O -1.75 -0.39 -2.73", "Hf -1.31 -1.63 1.64", "O -2.23 -0.47 0.04", "O -0.27 -0.65 3.18"]}, "Bader_charges_and_volumes_in_HSE06": "Y +2.23 e and 11.7 Å³; S -0.10 e and 16.9 Å³", "elastic_dipole_eV": {"HSE06": [26.2, 19.0, 17.1, -2.5, 1.6, 3.0], "DD-r²SCAN": [28.1, 20.3, 18.4, -2.9, 1.3, 3.1], "r²SCAN": [27.5, 19.9, 17.9, -2.7, 1.3, 2.8]}, "relaxation_volume_Å3": {"HSE06": 15.9, "DD-r²SCAN": 17.7, "r²SCAN": 17.8}, "relaxation_volume_with_the_Fermi_level_at_the_conduction_band_Å3": {"HSE06": 16.0, "DD-r²SCAN": 18.9, "r²SCAN": 18.7}, "slopes_of_the_formation_energy": {"meV_per_%_of_biaxial_strain": {"(0 0 1)": {"HSE06": -289, "DD-r²SCAN": -304, "r²SCAN": -299}}, "meV_per_%_of_strain_under_uniaxial_stress": {"[1 0 0]": {"HSE06": -160, "DD-r²SCAN": -180, "r²SCAN": -174}}}}, {"charge": -1, "net_spin_μB": 0, "structure_in_HSE06": {"point_group_within_0.1_Å": "1", "in_words": "One Y has 6 O at 2.16 to 2.36 Å and 1 S at 2.66 Å, and lies on a site of Hf, which in the perfect crystal has 7 neighbours at a mean 2.15 Å. One S has 2 Hf at 2.38 to 2.40 Å, 3 O at 2.65 to 2.80 Å, 1 Y at 2.66 Å and 1 Hf at 2.91 Å, and lies 0.87 Å from a site of O, which in the perfect crystal has 3 neighbours at a mean 2.08 Å. The host's other largest moves are O by 0.48 Å and O by 0.36 Å.", "nearest_atoms_Å": ["Y -0.23 0.15 -1.31", "S 0.24 -0.17 1.29", "O 0.97 -1.52 -1.99", "O 1.68 1.15 -0.95", "O -0.94 1.63 -2.79", "O -1.43 1.75 -0.10", "O -1.41 -1.00 -2.98", "O -1.88 -1.16 -0.25", "Hf -0.85 -2.29 1.41", "Hf 2.47 0.62 0.91", "O 1.26 2.27 1.52", "O -0.13 -1.74 3.50", "Hf -1.07 0.03 3.88"]}, "Bader_charges_and_volumes_in_HSE06": "Y +2.22 e and 11.8 Å³; S -1.21 e and 20.6 Å³", "elastic_dipole_eV": {"HSE06": [20.8, 27.3, 3.6, -2.1, 3.7, 6.5], "DD-r²SCAN": [21.8, 27.8, 4.5, -2.0, 4.0, 6.7], "r²SCAN": [21.1, 27.1, 4.6, -1.9, 3.8, 6.4]}, "relaxation_volume_Å3": {"HSE06": 9.8, "DD-r²SCAN": 9.5, "r²SCAN": 9.9}, "relaxation_volume_with_the_Fermi_level_at_the_conduction_band_Å3": {"HSE06": 9.7, "DD-r²SCAN": 8.3, "r²SCAN": 9.0}, "slopes_of_the_formation_energy": {"meV_per_%_of_biaxial_strain": {"(0 0 1)": {"HSE06": -435, "DD-r²SCAN": -442, "r²SCAN": -426}}, "meV_per_%_of_strain_under_uniaxial_stress": {"[1 0 0]": {"HSE06": -81, "DD-r²SCAN": -83, "r²SCAN": -81}}}}], "levels": [{"transition": "(+3/+1)", "above_the_valence_band_eV": {"HSE06": 1.71, "DD-r²SCAN": 2.08, "r²SCAN": 0.92}, "growth_of_its_distance_from_the_valence_band_meV_per_GPa": {"HSE06": -5, "DD-r²SCAN": 0, "r²SCAN": -2}, "growth_of_its_distance_from_the_conduction_band_meV_per_GPa": {"HSE06": 5, "DD-r²SCAN": 8, "r²SCAN": 7}}, {"transition": "(+1/-1)", "above_the_valence_band_eV": {"HSE06": 2.33, "DD-r²SCAN": 2.66, "r²SCAN": 1.46}, "growth_of_its_distance_from_the_valence_band_meV_per_GPa": {"HSE06": -19, "DD-r²SCAN": -25, "r²SCAN": -25}, "growth_of_its_distance_from_the_conduction_band_meV_per_GPa": {"HSE06": 19, "DD-r²SCAN": 33, "r²SCAN": 30}}], "agreement_of_the_methods": "Each of the defect's volumes and slopes has 3 methods. Of the 16 that aren't close to zero, they agree on every sign, and their range is a median 11% of the largest size. They agree on the order of the charges' volumes.", "series_in_HSE06": {"hydrostatic_pressure": {"volume_change_%": [-1.5, 0.0, 1.5], "pressure_GPa": [3.05, 0.0, -3.16], "band_gap_eV": [5.732, 5.718, 5.723], "charge_+3": {"change_in_formation_energy_meV": [323, 0, -350], "the_same_at_the_conduction_band_meV": [364, 0, -336], "mean_distance_from_Y_to_its_6_nearest_O_Å": [2.211, 2.222, 2.233], "mean_distance_from_S_to_its_2_nearest_O_Å": [1.668, 1.65, 1.641]}, "charge_+1": {"change_in_formation_energy_meV": [318, 0, -308], "the_same_at_the_conduction_band_meV": [332, 0, -304], "mean_distance_from_Y_to_its_6_nearest_O_Å": [2.209, 2.22, 2.232], "mean_distance_from_S_to_its_1_nearest_O_Å": [1.683, 1.685, 1.686]}, "charge_-1": {"change_in_formation_energy_meV": [189, 0, -196], "mean_distance_from_Y_to_its_6_nearest_O_Å": [2.254, 2.267, 2.282], "mean_distance_from_S_to_its_2_nearest_Hf_Å": [2.386, 2.391, 2.394]}, "(+3/+1)_above_the_valence_band_eV": [1.709, 1.711, 1.732], "(+1/-1)_above_the_valence_band_eV": [2.264, 2.329, 2.385]}, "biaxial_strain_on_(0 0 1)": {"strain_%": [-2.0, -1.0, 0.0, 1.0, 2.0], "stress_GPa": [-8.91, -4.41, 0.0, 4.24, 8.28], "volume_change_per_unit_strain": 1.08, "band_gap_eV": [5.882, 5.782, 5.718, 5.67, 5.63], "rise_of_the_valence_top_beyond_its_mean_slope_meV": [-37, -8, 0, -7, -28], "charge_+3": {"change_in_formation_energy_meV": [443, 258, 0, -309, -656], "the_same_at_the_conduction_band_meV": [934, 450, 0, -454, -921], "mean_distance_from_Y_to_its_6_nearest_O_Å": [2.199, 2.21, 2.222, 2.234, 2.247], "mean_distance_from_S_to_its_2_nearest_O_Å": [1.631, 1.64, 1.65, 1.665, 1.685]}, "charge_+1": {"change_in_formation_energy_meV": [524, 276, 0, -294, -600], "the_same_at_the_conduction_band_meV": [688, 340, 0, -343, -688], "mean_distance_from_Y_to_its_6_nearest_O_Å": [2.199, 2.209, 2.22, 2.232, 2.244], "mean_distance_from_S_to_its_1_nearest_O_Å": [1.675, 1.68, 1.685, 1.688, 1.689]}, "charge_-1": {"change_in_formation_energy_meV": [947, 452, 0, -422, -821], "mean_distance_from_Y_to_its_6_nearest_O_Å": [2.244, 2.255, 2.267, 2.279, 2.292], "mean_distance_from_S_to_its_2_nearest_Hf_Å": [2.361, 2.375, 2.391, 2.407, 2.424]}, "(+3/+1)_above_the_valence_band_eV": [1.752, 1.72, 1.711, 1.719, 1.74], "(+1/-1)_above_the_valence_band_eV": [2.54, 2.416, 2.329, 2.265, 2.218]}, "uniaxial_stress_along_[1 0 0]": {"strain_%": [-1.0, 0.0, 1.0], "stress_GPa": [-2.48, 0.0, 2.59], "volume_change_per_unit_strain": 0.49, "band_gap_eV": [5.737, 5.718, 5.7], "charge_+3": {"change_in_formation_energy_meV": [142, 0, -151], "the_same_at_the_conduction_band_meV": [198, 0, -206], "mean_distance_from_Y_to_its_6_nearest_O_Å": [2.218, 2.222, 2.226], "mean_distance_from_S_to_its_2_nearest_O_Å": [1.648, 1.65, 1.655]}, "charge_+1": {"change_in_formation_energy_meV": [162, 0, -159], "the_same_at_the_conduction_band_meV": [180, 0, -177], "mean_distance_from_Y_to_its_6_nearest_O_Å": [2.215, 2.22, 2.225], "mean_distance_from_S_to_its_1_nearest_O_Å": [1.683, 1.685, 1.687]}, "charge_-1": {"change_in_formation_energy_meV": [76, 0, -86], "mean_distance_from_Y_to_its_6_nearest_O_Å": [2.263, 2.267, 2.272], "mean_distance_from_S_to_its_2_nearest_Hf_Å": [2.388, 2.391, 2.394]}, "(+3/+1)_above_the_valence_band_eV": [1.721, 1.711, 1.708], "(+1/-1)_above_the_valence_band_eV": [2.286, 2.329, 2.365]}}, "run_times": ["HSE06 relaxation and search for lower states of the perfect supercell, in the DFT code (144 atoms): 42 s on one H200.", "HSE06 relaxation and search for lower states, in the DFT code, 3 runs (144 atoms): 45 to 52 s each on one H100.", "HSE06 relaxations and searches for lower states under strain of the perfect supercell, in the DFT code, 2 runs (144 atoms): 76 to 92 s each on one H200.", "HSE06 relaxations and searches for lower states under strain of the perfect supercell, in the DFT code (144 atoms): 138 s on one H100.", "HSE06 relaxations and searches for lower states under strain, in the DFT code, 3 runs (144 atoms): 301 to 327 s each on one H100.", "DD-r²SCAN relaxation and search for lower states of the perfect supercell, in the DFT code (144 atoms): 56 s on one H200.", "DD-r²SCAN relaxation and search for lower states, in the DFT code, 3 runs (144 atoms): 67 to 70 s each on one H100.", "r²SCAN relaxation and search for lower states of the perfect supercell, in the DFT code (144 atoms): 178 s on 16 vCPUs (AMD EPYC).", "r²SCAN relaxation and search for lower states, in the DFT code, 3 runs (144 atoms): 292 to 315 s each on 16 vCPUs (AMD EPYC 9755)."]}